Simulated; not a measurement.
{"material": "amorphous Si₄₇Sr₄₁Ta₁₂ oxynitride with 18% N", "family": "silicate, aluminate and oxynitride glasses", "design": {"Al": 0, "Mg": 0, "Sr": 41, "La": 0, "Y": 0, "Sc": 0, "Ta": 12, "Ti": 0, "nitrogen": 18}, "nominal_atomic_percent": {"Si": 18.7, "Sr": 16.31, "Ta": 4.77, "O": 49.38, "N": 10.84}, "method": "One small cell of this glass, which a learned potential quenched from the melt. r²SCAN in the DFT code relaxed the atoms without spin, in a cell whose volume the potential had set, and HSE06 was run on the result. A gap lies between a cell's highest filled and lowest empty levels at Γ, so tail and defect states count. The formation energy is from the elements' crystals and O₂ and N₂ molecules, with no correction. The quench is many orders of magnitude faster than any real melt's, and the glass has no hydrogen or pores, so a deposited film may be denser or lighter. This composition may crystallise, unmix or lose nitrogen when it is really melted.", "check_against_measurements": "None of these values has been checked against measurements.", "atoms_in_the_cell": {"N": 8, "O": 39, "Si": 14, "Sr": 13, "Ta": 4}, "shows_crystalline_order": false, "formation_energy_ev_per_atom": -2.788, "r2scan_gap_ev": 3.601, "hse06_gap_ev": 4.474, "relaxation": {"converged": true, "steps": 10, "energy_change_ev": -0.183, "largest_force_left_ev_per_angstrom": 0.028}, "structure_from_the_learned_potential": {"cubic_cell_side_angstrom": 10.551, "positions_angstrom": {"N": [[6.154, 2.808, 2.725], [4.314, 1.863, 4.678], [1.849, 2.472, 3.46], [1.926, 8.215, 4.409], [1.642, 9.506, 7.14], [4.165, 10.087, 6.274], [3.915, 1.192, 1.864], [2.109, 4.295, 0.962]], "O": [[5.498, 5.286, 4.006], [8.465, 4.724, 8.53], [9.716, 3.659, 0.831], [8.271, 1.009, 1.78], [8.598, 8.112, 0.423], [1.964, 1.272, 5.896], [1.451, 1.31, 8.629], [6.359, 6.146, 6.345], [6.526, 0.922, 6.217], [9.336, 1.37, 9.288], [4.686, 4.856, 1.522], [1.158, 1.689, 1.186], [4.085, 10.55, 9.345], [0.501, 5.285, 2.91], [2.781, 3.929, 5.619], [9.847, 5.36, 6.375], [7.144, 3.322, 10.53], [5.993, 8.292, 0.819], [4.664, 7.623, 4.796], [1.341, 8.998, 9.962], [10.48, 3.286, 7.776], [9.291, 3.102, 3.269], [10.304, 8.662, 2.582], [0.13, 10.186, 4.727], [9.743, 9.231, 8.273], [1.846, 10.235, 2.645], [7.321, 7.342, 4.213], [5.825, 4.308, 8.597], [10.102, 0.925, 6.801], [3.964, 2.204, 7.74], [5.818, 0.189, 3.785], [8.177, 3.276, 6.261], [6.901, 8.316, 8.855], [3.545, 5.48, 9.681], [0.539, 7.021, 8.462], [2.892, 6.875, 1.414], [7.014, 6.085, 10.123], [7.426, 4.891, 2.213], [3.125, 6.888, 6.892]], "Si": [[5.011, 1.572, 3.084], [6.01, 6.69, 4.862], [3.294, 5.472, 0.715], [0.888, 9.224, 3.559], [0.811, 0.095, 6.139], [2.702, 2.475, 4.937], [7.126, 4.568, 9.483], [9.187, 4.123, 7.156], [7.14, 7.733, 10.379], [2.276, 1.262, 2.302], [10.481, 1.716, 8.248], [0.711, 8.648, 8.487], [5.211, 0.518, 5.365], [5.905, 4.501, 2.583]], "Sr": [[1.822, 5.018, 7.77], [5.628, 3.593, 6.319], [4.388, 2.78, 10.215], [7.618, 0.042, 8.282], [0.309, 6.916, 0.764], [3.678, 9.186, 0.816], [10.213, 10.453, 0.47], [5.063, 6.696, 8.343], [8.998, 5.454, 4.077], [7.574, 9.067, 2.542], [2.774, 5.797, 3.809], [8.688, 7.14, 7.561], [8.516, 1.433, 4.769]], "Ta": [[0.734, 3.598, 2.008], [3.12, 8.404, 5.842], [8.128, 2.884, 1.694], [3.173, 0.56, 7.863]]}}, "structure_relaxed_by_dft": {"cubic_cell_side_angstrom": 10.551, "positions_angstrom": {"N": [[6.154, 2.795, 2.701], [4.316, 1.869, 4.693], [1.878, 2.499, 3.461], [1.826, 8.13, 4.466], [1.634, 9.496, 7.135], [4.196, 10.066, 6.3], [3.925, 1.186, 1.867], [2.15, 4.256, 0.926]], "O": [[5.469, 5.274, 3.961], [8.439, 4.729, 8.487], [9.737, 3.576, 0.787], [8.202, 1.002, 1.746], [8.598, 8.088, 0.453], [1.979, 1.276, 5.903], [1.468, 1.313, 8.633], [6.28, 6.132, 6.307], [6.558, 0.923, 6.204], [9.338, 1.41, 9.279], [4.712, 4.859, 1.463], [1.166, 1.603, 1.227], [4.049, 10.444, 9.342], [0.489, 5.228, 2.864], [2.766, 3.941, 5.653], [9.876, 5.386, 6.39], [7.15, 3.33, 10.503], [5.976, 8.266, 0.81], [4.634, 7.622, 4.737], [1.364, 9.029, 9.986], [10.489, 3.303, 7.77], [9.255, 3.071, 3.234], [10.307, 8.721, 2.571], [0.124, 10.201, 4.742], [9.75, 9.272, 8.348], [1.928, 10.212, 2.763], [7.297, 7.312, 4.179], [5.797, 4.318, 8.59], [10.116, 0.944, 6.813], [4.033, 2.14, 7.774], [5.83, 0.192, 3.796], [8.201, 3.333, 6.193], [6.938, 8.345, 8.872], [3.51, 5.591, 9.675], [0.55, 7.073, 8.494], [2.86, 6.845, 1.468], [7.017, 6.09, 10.086], [7.433, 4.881, 2.188], [3.128, 6.949, 6.916]], "Si": [[5.02, 1.567, 3.089], [5.972, 6.675, 4.823], [3.297, 5.484, 0.708], [0.889, 9.221, 3.589], [0.822, 0.12, 6.152], [2.697, 2.492, 4.949], [7.113, 4.571, 9.459], [9.201, 4.137, 7.143], [7.148, 7.738, 10.383], [2.294, 1.242, 2.348], [10.5, 1.738, 8.261], [0.717, 8.697, 8.521], [5.22, 0.522, 5.38], [5.907, 4.492, 2.549]], "Sr": [[1.768, 5.106, 7.748], [5.623, 3.604, 6.312], [4.398, 2.782, 10.256], [7.61, 0.064, 8.304], [0.328, 6.949, 0.761], [3.635, 9.169, 0.847], [10.175, 10.459, 0.456], [5.083, 6.749, 8.339], [8.988, 5.376, 4.093], [7.542, 9.057, 2.538], [2.723, 5.772, 3.8], [8.757, 7.167, 7.612], [8.561, 1.431, 4.775]], "Ta": [[0.75, 3.568, 1.949], [3.118, 8.406, 5.815], [8.134, 2.875, 1.684], [3.194, 0.522, 7.874]]}}, "run_times": ["a learned potential's quench at 7 K/ps in LAMMPS, 4 melts to a run, 4 runs (397 to 400 atoms): 3,220 to 4,303 s each on 4 vCPUs (AMD EPYC).", "a learned potential's quench of 6 small cells in LAMMPS (78 atoms): 233 s on 4 vCPUs (AMD EPYC).", "r²SCAN relaxation, 6 runs (76 to 80 atoms): 28 to 88 s each on 16 vCPUs (AMD EPYC).", "r²SCAN single point, 6 runs (76 to 80 atoms): 6 to 11 s each on 16 vCPUs (AMD EPYC).", "HSE06 single point, 6 runs (76 to 80 atoms): 14 to 69 s each on 16 vCPUs (AMD EPYC, Intel Xeon)."]}